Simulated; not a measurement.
{"formula": "ScMn4Pd15", "space_group": "P4/mmm", "property": "Bader charges", "method": {"name": "r²SCAN, with Bader's analysis of the density", "program": "our DFT code", "known_error": "In our tests on over 100 crystals, our DFT code's and VASP's mean charges of an element differed by 0.01 e in the median, and by about 0.3 e at most, in perchlorates, where our DFT code's match a calculation with all the electrons."}, "notes": ["Sites are numbered by element in the order of the structure's list, and are given only where an element's atoms differ by 0.05 e or more.", "A Bader charge is not an oxidation state: in a salt it's usually smaller, and in an alloy it also counts how the atoms share the space.", "Our own script averages the atoms' charges, and gives any maximum of the density on a bond between two like atoms of a non-metal or metalloid to those atoms.", "Electrons between the atoms, as in an electride, count as an atom's unless the density has a maximum there.", "The remaining notes are on the crystal's structure and ground state.", "r²SCAN can give a metal moments that are too large, or that the real one lacks, and can choose the wrong order."], "structure": {"cell": {"a": 3.919, "c": 19.568}, "sites": [["Sc", "1a", 0, 0, 0], ["Mn", "2g", 0, 0, 0.2031], ["Mn", "2g", 0, 0, 0.4007], ["Pd", "1c", 0.5, 0.5, 0], ["Pd", "2e", 0, 0.5, 0.5], ["Pd", "2h", 0.5, 0.5, 0.2023], ["Pd", "2h", 0.5, 0.5, 0.4011], ["Pd", "4i", 0, 0.5, 0.1029], ["Pd", "4i", 0, 0.5, 0.3019]], "relaxed_in": "r²SCAN", "starting_structure": "a guess, made by putting other elements into another crystal's structure, and relaxing or resizing it with learned potentials"}, "values": {"mean_charges_e": {"Sc": 1.67, "Mn": 0.97, "Pd": -0.37}, "charges_of_unlike_sites_e": {"Pd1": -0.55, "Pd2": -0.33, "Pd3": -0.33, "Pd4": -0.32, "Pd5": -0.43, "Pd6": -0.33}, "mean_basin_volumes_Å3": {"Sc": 9.8, "Mn": 10.9, "Pd": 16.5}}, "ground_state": {"method": "r²SCAN", "program": "our DFT code", "energy_above_hull_meV_per_atom": 5, "magnetic_order": "antiferromagnetic"}, "run_times": {"this_property": ["Our DFT code, r²SCAN single point with Bader charges (40 atoms, 392 k-points, spin-polarised): 5.1 min on 16 vCPUs (Intel Xeon)."]}}